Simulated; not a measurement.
{"material": "P-3m1 PtS₂(0001) on P-3m1 La₂O₃(0001)", "family": "junctions of semiconductors and insulators", "design": {"substrate": "La2O3", "film": "PtS2", "fit": 1}, "method": "One abrupt interface between two stoichiometric slabs in vacuum, at 0 K, with the film strained to the substrate. Indices are on the axes of each space group's standard setting. Each crystal was relaxed beforehand in r²SCAN+rVV10 in VASP. The learned potential PET-MAD ranked its faces and endings, and with D3 chose the arrangement, and but for magnetic metals and some other magnets set the film's thinning and inner displacements and each slab's far face, which DFT holds as they are. r²SCAN+rVV10 in our DFT code (PAW, 480 eV, dipole correction) relaxed up to 6 Å on each side of the interface, and the same atoms of each slab alone, for up to three pairs of endings. The values are those of the pair with the highest work of separation less the cost of its two cuts, which is the potential's less what the bare slabs gain in DFT. Band edges are those of the unstrained bulk crystals in HSE06, plus any spin–orbit shift from r²SCAN in VASP, lined up by the atoms' potentials in each slab's middle, and followed to the interface along any field there.", "check_against_measurements": {"summary": "The valence offsets were compared with published measurements on 103 pairs, whatever face was measured, and the conduction offsets on 40, many of them derived from measured gaps. They were 0.91 and 0.93 eV off (root mean square). Half of the valence offsets were within 0.38 eV, but 19 missed by over 1 eV, and the worst by 3.9 eV. Sorted afterwards, those with a face that is said to be made neutral by a partly filled plane, or with a warning of a field, did no better than predicting no change, and those with a gap of over 6 eV were about 1.2 eV off. The work and the dipole are unchecked. About a fifth of the library was added after this comparison: most of its magnets, ordered alloys and semimetals, every crystal of over 24 atoms, and those with Pr, Nd or a noble gas.", "properties": {"valence offset": {"bar": "missed, with a mean error in a change of 0.92 eV, against a bar of 0.35 and 1.76 for predicting no change", "least_change_taken_as_resolved": "0.95 eV"}, "conduction offset": {"bar": "missed, with a mean error in a change of 0.70 eV, against a bar of 0.35 and 1.42 for predicting no change", "least_change_taken_as_resolved": "0.95 eV"}}}, "warnings": ["Nothing tests how far the two crystals would react in time, or whether this interface could be grown. Other faces, endings or oxygen contents can give very different values."], "substrate": {"formula": "La2O3", "space_group": "P-3m1", "lattice_lengths_A": [3.924, 3.924, 6.077], "face": "(0001)", "cells_in_the_ending": 1, "outer_planes_before_relaxing": "O, La at 0.7 Å, O at 2.1 Å", "on_the_relaxed_bare_face": "each element's outermost atom lies at a depth of 0.0 Å for O and 0.6 Å for La", "hse06_gap_eV": 5.27, "r2scan_rvv10_gap_without_spin_orbit_coupling_eV": 4.18, "spin_orbit_coupling_included": true, "bare_ionisation_energy_eV": 6.37, "bare_electron_affinity_eV": 1.09}, "film": {"formula": "PtS2", "space_group": "P-3m1", "lattice_lengths_A": [3.556, 3.556, 5.094], "face": "(0001)", "cells_in_the_ending": 1, "outer_planes_before_relaxing": "S, Pt at 1.2 Å, S at 2.5 Å", "on_the_relaxed_bare_face": "each element's outermost atom lies at a depth of 0.0 Å for S and 1.3 Å for Pt", "note": "The lattice lengths are the unstrained crystal's, and the bare levels the strained film's.", "hse06_gap_eV": 1.2, "r2scan_rvv10_gap_without_spin_orbit_coupling_eV": 0.73, "spin_orbit_coupling_included": true, "bare_ionisation_energy_eV": 5.88, "bare_electron_affinity_eV": 4.68}, "fit": "4 cells of PtS₂(0001) on 3 of La₂O₃(0001), with [2-1-10] along [1-100], in 40.0 Å² and 105 atoms; the film is strained by −4.4% and −4.4% in the plane and +6.6% along its normal", "values": {"valence_offset_eV": 0.62, "conduction_offset_eV": -3.45, "work_of_separation_J_per_m2": 0.37, "shortest_distance_across_A": 3.03, "interface_dipole_eV": 0.14, "alignment": "straddling (type I), with the lower conduction edge in PtS₂ and the higher valence edge in PtS₂"}, "standard_errors": {}, "definitions": {"valence_offset_eV": "The film's valence edge less the substrate's.", "conduction_offset_eV": "The film's conduction edge less the substrate's.", "work_of_separation_J_per_m2": "The energy to part the interface into two relaxed slabs, with the film still strained.", "shortest_distance_across_A": "The shortest distance between an atom of the substrate and one of the film.", "interface_dipole_eV": "How far joining raises the film's levels against the substrate's, from where a common vacuum level puts them."}, "search": ["the learned potential PET-MAD, with D3's dispersion, relaxed 32 placings, and has a work of separation of 0.69 J/m² for this one", "La₂O₃ ends, before relaxing and in one cell of its face, in O, La at 0.7 Å, O at 2.1 Å", "PtS₂ ends, before relaxing and in one cell of its face, in S, Pt at 1.2 Å, S at 2.5 Å"], "other_endings": [], "bonding": "shortest distance across 3.03 Å (S–O, the film's atom first); contacts within 1.17 times their covalent radii and 0.7 Å of both atoms' shortest: S–La 7.5 per nm² at 3.48–3.49 Å", "structure": {"cell_A": [[0.0, 6.797, 0.0], [-5.886, -3.398, 0.0], [0.0, 0.0, 57.6]], "symbols": "O La O La O O La O La O O La O La O O La O La O O La O La O O La O La O O La O La O O La O La O O La O La O S Pt S S Pt S S Pt S S Pt S S Pt S S Pt S S Pt S S Pt S S Pt S S Pt S S Pt S S Pt S S Pt S S Pt S S Pt S S Pt S S Pt S S Pt S S Pt S S Pt S", "substrate_atoms": 45, "positions_from_the_learned_potential_A": [[-3.93, 2.26, 7.12], [-1.96, 1.13, 7.75], [-3.92, 0.01, 9.28], [-3.93, 2.26, 10.78], [-1.96, 1.13, 11.45], [-3.92, 2.27, 13.22], [-1.96, 1.13, 13.88], [-3.92, 0.0, 15.37], [-3.92, 2.27, 16.86], [-1.96, 1.13, 17.52], [-4.0, 2.23, 19.27], [-1.96, 1.13, 19.97], [-3.56, -0.19, 21.45], [-3.83, 2.31, 23.02], [-1.96, 1.13, 23.7], [-0.0, 2.26, 7.12], [-3.93, 4.53, 7.75], [-5.88, -3.39, 9.28], [-0.0, 2.26, 10.78], [-3.92, 4.53, 11.45], [-0.0, 2.27, 13.22], [-3.92, -2.27, 13.88], [0.0, 0.0, 15.37], [-0.0, 2.27, 16.86], [-3.92, -2.27, 17.52], [-5.88, -1.05, 19.27], [-3.93, 4.53, 19.98], [-0.02, 0.4, 21.44], [-0.01, 2.16, 23.02], [-3.93, 4.53, 23.64], [-1.96, 5.66, 7.12], [-0.0, 4.53, 7.75], [-1.96, 3.4, 9.28], [-1.96, 5.66, 10.78], [-5.88, 1.13, 11.45], [-1.96, 5.66, 13.22], [-0.0, 4.53, 13.88], [-1.96, 3.4, 15.37], [-1.96, 5.66, 16.86], [-0.0, 4.53, 17.52], [-1.9, 5.62, 19.27], [-0.0, 4.53, 20.03], [-2.3, 3.18, 21.45], [-2.05, -1.08, 23.02], [-5.88, 1.13, 22.67], [-4.89, 2.83, 50.48], [-0.96, 6.23, 49.15], [-5.87, -2.27, 47.84], [-4.89, 2.84, 45.07], [-0.96, 6.23, 43.75], [-5.87, -2.26, 42.43], [-4.89, 2.84, 39.64], [-0.96, 6.23, 38.32], [-5.87, -2.26, 37.0], [-4.89, 2.84, 34.22], [-0.96, 6.23, 32.89], [-5.87, -2.26, 31.58], [-4.89, 2.83, 28.77], [-0.97, 6.23, 27.45], [-5.85, -2.26, 26.15], [-4.89, -0.57, 50.48], [-0.96, 2.83, 49.15], [-5.87, 1.13, 47.84], [-4.89, -0.56, 45.07], [-0.96, 2.84, 43.75], [-5.87, 1.14, 42.43], [-4.89, -0.56, 39.64], [-0.96, 2.84, 38.32], [-5.87, 1.14, 37.0], [-4.89, -0.56, 34.22], [-0.96, 2.84, 32.89], [-5.87, 1.14, 31.58], [-4.89, -0.56, 28.77], [-0.96, 2.83, 27.45], [-5.87, 1.13, 26.1], [-1.95, 4.53, 50.48], [-3.91, 4.53, 49.15], [-2.93, -0.57, 47.84], [-1.94, 4.54, 45.07], [-3.91, 4.54, 43.75], [-2.92, -0.56, 42.43], [-1.94, 4.54, 39.64], [-3.91, 4.54, 38.32], [-2.92, -0.56, 37.0], [-1.94, 4.54, 34.22], [-3.91, 4.54, 32.89], [-2.92, -0.56, 31.58], [-1.94, 4.53, 28.77], [-3.91, 4.53, 27.47], [-2.93, -0.58, 26.15], [-1.95, 1.13, 50.48], [-3.91, 1.13, 49.15], [-2.93, 2.83, 47.84], [-1.94, 1.14, 45.07], [-3.91, 1.14, 43.75], [-2.92, 2.84, 42.43], [-1.94, 1.14, 39.64], [-3.91, 1.14, 38.32], [-2.92, 2.84, 37.0], [-1.94, 1.14, 34.22], [-3.91, 1.14, 32.89], [-2.92, 2.84, 31.58], [-1.94, 1.13, 28.75], [-3.9, 1.14, 27.45], [-2.94, 2.85, 26.15]], "relaxed_positions_A": [[-3.93, 2.26, 7.12], [-1.96, 1.13, 7.75], [-3.92, 0.01, 9.28], [-3.93, 2.26, 10.78], [-1.96, 1.13, 11.45], [-3.92, 2.27, 13.22], [-1.96, 1.13, 13.88], [-3.92, 0.0, 15.37], [-3.92, 2.27, 16.86], [-1.96, 1.13, 17.52], [-3.96, 2.26, 19.3], [-1.96, 1.13, 19.94], [-3.79, -0.04, 21.43], [-3.87, 2.29, 22.92], [-1.96, 1.13, 23.65], [-0.0, 2.26, 7.12], [-3.93, 4.53, 7.75], [-5.88, -3.39, 9.28], [-0.0, 2.26, 10.78], [-3.92, 4.53, 11.45], [0.0, 2.27, 13.22], [-3.92, -2.27, 13.88], [0.0, 0.0, 15.37], [0.0, 2.27, 16.86], [-3.92, -2.27, 17.52], [-5.88, -1.1, 19.3], [-3.92, 4.53, 19.95], [-0.03, 0.14, 21.43], [-0.01, 2.21, 22.92], [-3.92, 4.53, 23.56], [-1.96, 5.66, 7.12], [-0.0, 4.53, 7.75], [-1.96, 3.4, 9.28], [-1.96, 5.66, 10.78], [-5.88, 1.13, 11.45], [-1.96, 5.66, 13.22], [0.0, 4.53, 13.88], [-1.96, 3.4, 15.37], [-1.96, 5.66, 16.86], [0.0, 4.53, 17.52], [-1.94, 5.64, 19.3], [0.0, 4.53, 19.98], [-2.07, 3.3, 21.43], [-2.01, -1.1, 22.92], [-5.89, 1.13, 23.22], [-4.89, 2.83, 50.72], [-0.97, 6.23, 49.39], [-5.87, -2.27, 48.08], [-4.89, 2.84, 45.31], [-0.96, 6.23, 43.99], [-5.87, -2.26, 42.67], [-4.89, 2.84, 39.89], [-0.96, 6.23, 38.56], [-5.87, -2.26, 37.25], [-4.89, 2.84, 34.46], [-0.96, 6.23, 33.14], [-5.87, -2.26, 31.82], [-4.89, 2.82, 28.88], [-0.96, 6.23, 27.57], [-5.85, -2.26, 26.24], [-4.89, -0.57, 50.72], [-0.97, 2.83, 49.39], [-5.87, 1.13, 48.08], [-4.89, -0.56, 45.31], [-0.96, 2.84, 43.99], [-5.87, 1.14, 42.67], [-4.89, -0.56, 39.89], [-0.96, 2.84, 38.56], [-5.87, 1.14, 37.25], [-4.89, -0.56, 34.46], [-0.96, 2.84, 33.14], [-5.87, 1.14, 31.82], [-4.9, -0.56, 28.88], [-0.97, 2.83, 27.57], [-5.87, 1.13, 26.25], [-1.95, 4.53, 50.72], [-3.91, 4.53, 49.39], [-2.93, -0.57, 48.08], [-1.95, 4.54, 45.31], [-3.91, 4.54, 43.99], [-2.93, -0.56, 42.67], [-1.95, 4.54, 39.89], [-3.91, 4.54, 38.56], [-2.93, -0.56, 37.25], [-1.95, 4.54, 34.46], [-3.91, 4.54, 33.14], [-2.93, -0.56, 31.82], [-1.94, 4.54, 28.88], [-3.91, 4.53, 27.57], [-2.93, -0.58, 26.24], [-1.95, 1.13, 50.72], [-3.91, 1.13, 49.39], [-2.93, 2.83, 48.08], [-1.95, 1.14, 45.31], [-3.91, 1.14, 43.99], [-2.93, 2.83, 42.67], [-1.95, 1.14, 39.89], [-3.91, 1.14, 38.56], [-2.93, 2.83, 37.25], [-1.95, 1.14, 34.46], [-3.91, 1.14, 33.14], [-2.93, 2.83, 31.82], [-1.95, 1.13, 28.88], [-3.9, 1.13, 27.57], [-2.94, 2.84, 26.24]], "largest_force_eV_per_A": 0.05}, "run_times": ["structure search with the learned potential PET-MAD and D3 (105 atoms): 203 s on 16 vCPUs (AMD EPYC).", "r²SCAN+rVV10 potentials and edges of a bulk crystal in our DFT code, 2 runs (3 to 5 atoms): 4 to 6 s each on 16 vCPUs (AMD EPYC).", "HSE06 band edges of a bulk crystal in our DFT code, 2 runs (3 to 5 atoms): 6 to 7 s each on 16 vCPUs (AMD EPYC, Intel Xeon).", "r²SCAN+rVV10 relaxation of a slab in our DFT code, 3 runs (45 to 105 atoms): 53 to 1,003 s each on 16 vCPUs (AMD EPYC, Intel Xeon).", "r²SCAN+rVV10 single point of a slab in our DFT code, 3 runs (45 to 105 atoms): 18 to 252 s each on 16 vCPUs (AMD EPYC)."]}